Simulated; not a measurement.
{"material": "P-3m1 Ge₂As₂Te₅(0001) on R-3m KPrTe₂(0001)", "family": "junctions of semiconductors and insulators", "design": {"substrate": "KPrTe2", "film": "Ge2As2Te5", "fit": 1}, "method": "One abrupt interface between two stoichiometric slabs in vacuum, at 0 K, with the film strained to the substrate. Indices are on the axes of each space group's standard setting. Each crystal was relaxed beforehand in r²SCAN+rVV10 in VASP. The learned potential PET-MAD ranked its faces and endings, and with D3 chose the arrangement, and but for magnetic metals and some other magnets set the film's thinning and inner displacements and each slab's far face, which DFT holds as they are. r²SCAN+rVV10 in our DFT code (PAW, 480 eV, dipole correction) relaxed up to 6 Å on each side of the interface, and the same atoms of each slab alone, for up to three pairs of endings. The values are those of the pair with the highest work of separation less the cost of its two cuts, which is the potential's less what the bare slabs gain in DFT. Band edges are those of the unstrained bulk crystals in HSE06, plus any spin–orbit shift from r²SCAN in VASP, lined up by the atoms' potentials in each slab's middle, and followed to the interface along any field there.", "check_against_measurements": {"summary": "The valence offsets were compared with published measurements on 103 pairs, whatever face was measured, and the conduction offsets on 40, many of them derived from measured gaps. They were 0.91 and 0.93 eV off (root mean square). Half of the valence offsets were within 0.38 eV, but 19 missed by over 1 eV, and the worst by 3.9 eV. Sorted afterwards, those with a face that is said to be made neutral by a partly filled plane, or with a warning of a field, did no better than predicting no change, and those with a gap of over 6 eV were about 1.2 eV off. The work and the dipole are unchecked. About a fifth of the library was added after this comparison: most of its magnets, ordered alloys and semimetals, every crystal of over 24 atoms, and those with Pr, Nd or a noble gas.", "properties": {"valence offset": {"bar": "missed, with a mean error in a change of 0.92 eV, against a bar of 0.35 and 1.76 for predicting no change", "least_change_taken_as_resolved": "0.95 eV"}, "conduction offset": {"bar": "missed, with a mean error in a change of 0.70 eV, against a bar of 0.35 and 1.42 for predicting no change", "least_change_taken_as_resolved": "0.95 eV"}}}, "warnings": ["Spin–orbit coupling may close or invert Ge₂As₂Te₅'s gap, which these edges don't allow for, so they may be out by a few tenths of an eV.", "The 4f electrons of Pr are held in the core, as for a trivalent atom, by pslibrary's PAW files with an added f projector that was set by agreement with VASP.", "In real KPrTe₂, 4f levels can lie inside this gap, which may then be narrower, and neither code has them.", "Nothing tests how far the two crystals would react in time, or whether this interface could be grown. Other faces, endings or oxygen contents can give very different values."], "caution": "Some of these results are doubtful; see the notes after them.", "substrate": {"formula": "KPrTe2", "space_group": "R-3m", "lattice_lengths_A": [4.626, 4.626, 24.361], "face": "(0001)", "cells_in_the_ending": 2, "outer_planes_before_relaxing": "K, Te₂ at 2.3 Å", "on_the_relaxed_bare_face": "each element's outermost atom lies at a depth of 0.0 Å for K, 1.9 Å for Te and 3.7 Å for Pr", "hse06_gap_eV": 1.6, "r2scan_rvv10_gap_without_spin_orbit_coupling_eV": 1.53, "spin_orbit_coupling_included": true, "bare_ionisation_energy_eV": 2.29, "bare_electron_affinity_eV": 0.69}, "film": {"formula": "Ge2As2Te5", "space_group": "P-3m1", "lattice_lengths_A": [4.111, 4.111, 16.885], "face": "(0001)", "cells_in_the_ending": 1, "outer_planes_before_relaxing": "Te, As at 1.5 Å", "on_the_relaxed_bare_face": "each element's outermost atom lies at a depth of 0.0 Å for Te, 1.6 Å for As and 5.2 Å for Ge", "note": "The lattice lengths are the unstrained crystal's, and the bare levels the strained film's.", "hse06_gap_eV": 0.45, "r2scan_rvv10_gap_without_spin_orbit_coupling_eV": 0.33, "spin_orbit_coupling_included": true, "bare_ionisation_energy_eV": 4.62, "bare_electron_affinity_eV": 4.17}, "fit": "8 cells of Ge₂As₂Te₅(0001) on 6 of KPrTe₂(0001), with [11-20] along [1-100], in 111.2 Å² and 216 atoms; the film is strained by −2.5% and −2.5% in the plane and +2.8% along its normal", "values": {"valence_offset_eV": -0.62, "conduction_offset_eV": -1.77, "work_of_separation_J_per_m2": 0.22, "shortest_distance_across_A": 3.35, "interface_dipole_eV": 1.71, "alignment": "a broken gap (type III), with the lower conduction edge in Ge₂As₂Te₅ and the higher valence edge in KPrTe₂"}, "standard_errors": {"valence_offset_eV": 0.2, "conduction_offset_eV": 0.2, "interface_dipole_eV": 0.2}, "definitions": {"valence_offset_eV": "The film's valence edge less the substrate's.", "conduction_offset_eV": "The film's conduction edge less the substrate's.", "work_of_separation_J_per_m2": "The energy to part the interface into two relaxed slabs, with the film still strained.", "shortest_distance_across_A": "The shortest distance between an atom of the substrate and one of the film.", "interface_dipole_eV": "How far joining raises the film's levels against the substrate's, from where a common vacuum level puts them.", "standard_errors": "Rough allowances for tied endings, a field in a slab, charge in r²SCAN's bands or a semimetal's gap on the k-mesh. They aren't statistical, and leave out the method's own error."}, "search": ["the learned potential PET-MAD, with D3's dispersion, relaxed 32 placings, and has a work of separation of 0.39 J/m² for this one", "KPrTe₂(0001) is made neutral by a partly filled outer plane, and ends, before relaxing and in 2 cells of its face, in K, Te₂ at 2.3 Å", "Ge₂As₂Te₅ ends, before relaxing and in one cell of its face, in Te, As at 1.5 Å", "the potential has no spin, and was given La in place of Pr"], "other_endings": [], "bonding": "shortest distance across 3.35 Å (Te–K, the film's atom first); contacts within 1.17 times their covalent radii and 0.7 Å of both atoms' shortest: Te–K 4.5 per nm² at 3.35–3.84 Å", "structure": {"cell_A": [[-6.939, -4.006, 0.0], [6.939, -12.019, 0.0], [0.0, 0.0, 71.68]], "symbols": "K Te Te Pr Pr Te Te K K Te Te Pr Pr Te Te K K Te Te Pr Pr Te Te K K Te Te Pr Pr Te Te K K Te Te Pr Pr Te Te K K Te Te Pr Pr Te Te K K Te Te Pr Pr Te Te K K Te Te Pr Pr Te Te K K Te Te Pr Pr Te Te K Te As Te Ge Te Ge Te As Te Te As Te Ge Te Ge Te As Te Te As Te Ge Te Ge Te As Te Te As Te Ge Te Ge Te As Te Te As Te Ge Te Ge Te As Te Te As Te Ge Te Ge Te As Te Te As Te Ge Te Ge Te As Te Te As Te Ge Te Ge Te As Te Te As Te Ge Te Ge Te As Te Te As Te Ge Te Ge Te As Te Te As Te Ge Te Ge Te As Te Te As Te Ge Te Ge Te As Te Te As Te Ge Te Ge Te As Te Te As Te Ge Te Ge Te As Te Te As Te Ge Te Ge Te As Te Te As Te Ge Te Ge Te As Te", "substrate_atoms": 72, "positions_from_the_learned_potential_A": [[-0.02, -8.03, 6.73], [-2.33, -9.36, 8.67], [0.02, -5.33, 8.64], [2.33, -6.67, 10.46], [-2.33, -6.69, 10.47], [-0.0, -8.01, 12.26], [2.31, -4.01, 12.26], [0.0, -5.34, 14.54], [-2.31, -9.35, 14.54], [-2.31, -6.68, 16.81], [2.31, -6.68, 16.81], [-4.63, -8.01, 18.6], [0.0, -8.01, 18.6], [-0.0, -5.34, 20.38], [-2.31, -9.35, 20.38], [2.31, -6.68, 22.66], [-2.31, -6.68, 22.66], [0.0, -8.01, 24.93], [-4.63, -8.01, 24.93], [-2.32, -9.36, 26.77], [0.02, -5.34, 26.74], [2.32, -6.67, 28.49], [-2.31, -6.7, 28.52], [0.09, -8.01, 30.64], [-2.34, -4.02, 6.73], [-4.65, -5.36, 8.67], [-2.29, -1.33, 8.64], [0.02, -2.67, 10.46], [-4.65, -2.68, 10.47], [-2.31, -4.01, 12.26], [-0.0, -0.0, 12.26], [-2.31, -1.34, 14.54], [-4.63, -5.34, 14.54], [-4.63, -2.67, 16.81], [0.0, -2.67, 16.81], [-6.94, -4.01, 18.6], [-2.31, -4.01, 18.6], [-2.31, -1.34, 20.38], [-4.63, -5.34, 20.38], [0.0, -2.67, 22.66], [-4.63, -2.67, 22.66], [-2.31, -4.01, 24.93], [-6.94, -4.01, 24.93], [-4.64, -5.36, 26.75], [4.64, -13.34, 26.73], [0.01, -2.66, 28.48], [2.28, -14.68, 28.48], [-2.37, -3.96, 30.45], [2.29, -12.04, 6.73], [-0.02, -13.37, 8.67], [2.33, -9.34, 8.64], [4.64, -10.68, 10.46], [-0.02, -10.7, 10.47], [2.31, -12.02, 12.26], [4.63, -8.01, 12.26], [2.31, -9.35, 14.54], [0.0, -13.35, 14.54], [0.0, -10.68, 16.81], [4.63, -10.68, 16.81], [-2.31, -12.02, 18.6], [2.31, -12.02, 18.6], [2.31, -9.35, 20.38], [-0.0, -13.35, 20.38], [4.63, -10.68, 22.66], [0.0, -10.68, 22.66], [2.31, -12.02, 24.93], [-2.31, -12.02, 24.93], [-0.03, -13.36, 26.76], [2.33, -9.35, 26.75], [4.63, -10.68, 28.51], [0.0, -10.69, 28.54], [2.36, -12.07, 30.64], [-3.04, -6.34, 64.95], [-0.73, -6.34, 63.34], [-1.88, -4.34, 61.48], [-3.04, -6.34, 59.74], [-0.72, -6.34, 57.92], [-1.88, -4.34, 56.1], [-3.03, -6.34, 54.36], [-0.72, -6.34, 52.46], [-1.88, -4.34, 50.87], [-3.04, -6.34, 47.62], [-0.73, -6.34, 46.03], [-1.88, -4.34, 44.13], [-3.04, -6.34, 42.38], [-0.72, -6.34, 40.57], [-1.88, -4.34, 38.75], [-3.04, -6.34, 37.0], [-0.68, -6.38, 35.2], [-1.85, -4.36, 33.66], [-3.04, -2.34, 64.95], [-0.73, -2.34, 63.34], [5.06, -12.35, 61.48], [-3.04, -2.34, 59.74], [-0.72, -2.33, 57.92], [5.06, -12.35, 56.1], [-3.03, -2.34, 54.36], [-0.72, -2.33, 52.46], [5.06, -12.35, 50.87], [-3.04, -2.33, 47.62], [-0.73, -2.34, 46.03], [5.06, -12.35, 44.13], [-3.04, -2.34, 42.38], [-0.72, -2.33, 40.57], [5.06, -12.35, 38.75], [-3.03, -2.32, 36.98], [-0.71, -2.31, 35.15], [5.05, -12.35, 33.49], [0.43, -4.34, 64.95], [-4.2, -8.35, 63.34], [-5.35, -6.34, 61.48], [0.43, -4.34, 59.74], [-4.19, -8.34, 57.92], [-5.35, -6.34, 56.1], [0.44, -4.34, 54.36], [-4.19, -8.34, 52.46], [-5.35, -6.34, 50.87], [0.43, -4.34, 47.62], [-4.2, -8.35, 46.03], [-5.35, -6.34, 44.13], [0.43, -4.34, 42.38], [-4.19, -8.34, 40.57], [-5.35, -6.34, 38.75], [0.43, -4.32, 37.0], [-4.22, -8.31, 35.14], [-5.34, -6.33, 33.5], [-6.51, -4.34, 64.95], [-4.2, -4.34, 63.34], [1.59, -14.35, 61.48], [-6.51, -4.34, 59.74], [-4.19, -4.34, 57.92], [1.59, -14.36, 56.1], [-6.5, -4.34, 54.36], [-4.19, -4.34, 52.46], [1.59, -14.36, 50.87], [-6.5, -4.34, 47.62], [-4.2, -4.34, 46.03], [1.59, -14.35, 44.13], [-6.51, -4.34, 42.38], [-4.19, -4.34, 40.57], [1.59, -14.36, 38.75], [-6.51, -4.32, 37.0], [-4.21, -4.37, 35.17], [1.6, -14.35, 33.5], [0.43, -12.35, 64.95], [2.74, -12.35, 63.34], [1.59, -10.35, 61.48], [0.43, -12.35, 59.74], [2.75, -12.35, 57.92], [1.59, -10.35, 56.1], [0.44, -12.35, 54.36], [2.75, -12.35, 52.46], [1.59, -10.35, 50.87], [0.43, -12.35, 47.62], [2.74, -12.35, 46.03], [1.59, -10.35, 44.13], [0.43, -12.35, 42.38], [2.75, -12.35, 40.57], [1.59, -10.35, 38.75], [0.43, -12.36, 36.98], [2.76, -12.38, 35.14], [1.57, -10.3, 33.54], [0.43, -8.34, 64.95], [2.74, -8.35, 63.34], [1.59, -6.34, 61.48], [0.43, -8.35, 59.74], [2.75, -8.34, 57.92], [1.59, -6.34, 56.1], [0.44, -8.34, 54.36], [2.75, -8.34, 52.46], [1.59, -6.34, 50.87], [0.43, -8.34, 47.62], [2.74, -8.35, 46.03], [1.59, -6.34, 44.13], [0.43, -8.35, 42.38], [2.75, -8.34, 40.57], [1.59, -6.34, 38.75], [0.45, -8.36, 37.0], [2.78, -8.33, 35.13], [1.59, -6.33, 33.53], [3.9, -10.35, 64.95], [-0.73, -14.36, 63.34], [-1.88, -12.35, 61.48], [3.9, -10.35, 59.74], [-0.72, -14.35, 57.92], [-1.88, -12.35, 56.1], [3.91, -10.35, 54.36], [-0.72, -14.35, 52.46], [-1.88, -12.35, 50.87], [3.9, -10.35, 47.62], [-0.73, -14.36, 46.03], [-1.88, -12.35, 44.13], [3.9, -10.35, 42.38], [-0.72, -14.35, 40.57], [-1.88, -12.35, 38.75], [3.92, -10.34, 36.98], [-0.74, -14.32, 35.1], [-1.87, -12.33, 33.48], [-3.04, -10.35, 64.95], [-0.73, -10.35, 63.34], [-1.88, -8.34, 61.48], [-3.04, -10.35, 59.74], [-0.72, -10.35, 57.92], [-1.88, -8.35, 56.1], [-3.03, -10.35, 54.36], [-0.72, -10.35, 52.46], [-1.88, -8.35, 50.87], [-3.04, -10.35, 47.62], [-0.73, -10.35, 46.03], [-1.88, -8.34, 44.13], [-3.04, -10.35, 42.38], [-0.72, -10.35, 40.57], [-1.88, -8.35, 38.75], [-3.04, -10.34, 37.0], [-0.75, -10.36, 35.14], [-1.9, -8.34, 33.56]], "relaxed_positions_A": [[-0.02, -8.03, 6.73], [-2.33, -9.36, 8.67], [0.02, -5.33, 8.64], [2.33, -6.67, 10.46], [-2.33, -6.69, 10.47], [0.0, -8.01, 12.26], [2.31, -4.01, 12.26], [0.0, -5.34, 14.54], [-2.31, -9.35, 14.54], [-2.31, -6.68, 16.81], [2.31, -6.68, 16.81], [-4.63, -8.01, 18.6], [0.0, -8.01, 18.6], [0.0, -5.34, 20.38], [-2.31, -9.35, 20.38], [2.31, -6.68, 22.66], [-2.31, -6.68, 22.66], [0.0, -8.01, 24.93], [-4.63, -8.01, 24.93], [-2.32, -9.36, 26.73], [0.02, -5.34, 26.74], [2.35, -6.66, 28.51], [-2.32, -6.71, 28.5], [0.06, -8.02, 30.53], [-2.34, -4.02, 6.73], [-4.65, -5.36, 8.67], [-2.29, -1.33, 8.64], [0.02, -2.67, 10.46], [-4.65, -2.68, 10.47], [-2.31, -4.01, 12.26], [0.0, 0.0, 12.26], [-2.31, -1.34, 14.54], [-4.63, -5.34, 14.54], [-4.63, -2.67, 16.81], [0.0, -2.67, 16.81], [-6.94, -4.01, 18.6], [-2.31, -4.01, 18.6], [-2.31, -1.34, 20.38], [-4.63, -5.34, 20.38], [0.0, -2.67, 22.66], [-4.63, -2.67, 22.66], [-2.31, -4.01, 24.93], [-6.94, -4.01, 24.93], [-4.64, -5.36, 26.71], [4.64, -13.34, 26.73], [0.04, -2.65, 28.5], [2.26, -14.69, 28.46], [-2.36, -3.97, 30.36], [2.29, -12.04, 6.73], [-0.02, -13.37, 8.67], [2.33, -9.34, 8.64], [4.64, -10.68, 10.46], [-0.02, -10.7, 10.47], [2.31, -12.02, 12.26], [4.63, -8.01, 12.26], [2.31, -9.35, 14.54], [0.0, -13.35, 14.54], [0.0, -10.68, 16.81], [4.63, -10.68, 16.81], [-2.31, -12.02, 18.6], [2.31, -12.02, 18.6], [2.31, -9.35, 20.38], [0.0, -13.35, 20.38], [4.63, -10.68, 22.66], [0.0, -10.68, 22.66], [2.31, -12.02, 24.93], [-2.31, -12.02, 24.93], [-0.03, -13.36, 26.72], [2.33, -9.34, 26.75], [4.65, -10.67, 28.52], [-0.01, -10.7, 28.51], [2.35, -12.07, 30.52], [-3.04, -6.33, 64.96], [-0.73, -6.34, 63.35], [-1.88, -4.33, 61.48], [-3.04, -6.34, 59.74], [-0.72, -6.33, 57.93], [-1.88, -4.33, 56.11], [-3.04, -6.33, 54.37], [-0.73, -6.33, 52.46], [-1.88, -4.33, 50.87], [-3.04, -6.33, 47.62], [-0.73, -6.34, 46.04], [-1.88, -4.33, 44.13], [-3.04, -6.34, 42.39], [-0.72, -6.33, 40.57], [-1.88, -4.33, 38.76], [-3.03, -6.35, 36.99], [-0.7, -6.36, 35.16], [-1.85, -4.36, 33.64], [-3.04, -2.33, 64.96], [-0.73, -2.33, 63.35], [5.06, -12.34, 61.48], [-3.04, -2.33, 59.74], [-0.72, -2.33, 57.93], [5.06, -12.34, 56.11], [-3.04, -2.33, 54.37], [-0.73, -2.33, 52.46], [5.06, -12.34, 50.87], [-3.04, -2.33, 47.62], [-0.73, -2.33, 46.04], [5.06, -12.34, 44.13], [-3.04, -2.33, 42.39], [-0.72, -2.33, 40.57], [5.06, -12.34, 38.76], [-3.03, -2.33, 36.99], [-0.73, -2.28, 35.14], [5.06, -12.36, 33.5], [0.43, -4.33, 64.96], [-4.2, -8.34, 63.35], [-5.35, -6.33, 61.48], [0.43, -4.33, 59.74], [-4.19, -8.34, 57.93], [-5.35, -6.33, 56.11], [0.43, -4.33, 54.37], [-4.2, -8.33, 52.46], [-5.35, -6.34, 50.87], [0.43, -4.33, 47.62], [-4.2, -8.34, 46.04], [-5.35, -6.33, 44.13], [0.43, -4.33, 42.39], [-4.19, -8.34, 40.57], [-5.35, -6.33, 38.76], [0.44, -4.34, 37.0], [-4.24, -8.27, 35.13], [-5.34, -6.33, 33.51], [-6.51, -4.33, 64.96], [-4.2, -4.33, 63.35], [1.59, -14.34, 61.48], [-6.51, -4.33, 59.74], [-4.19, -4.33, 57.93], [1.59, -14.35, 56.11], [-6.51, -4.33, 54.37], [-4.2, -4.33, 52.46], [1.59, -14.35, 50.87], [-6.51, -4.33, 47.62], [-4.2, -4.33, 46.04], [1.59, -14.34, 44.13], [-6.51, -4.33, 42.39], [-4.19, -4.33, 40.57], [1.59, -14.35, 38.76], [-6.5, -4.33, 37.0], [-4.22, -4.32, 35.14], [1.6, -14.36, 33.51], [0.43, -12.34, 64.96], [2.74, -12.35, 63.35], [1.59, -10.34, 61.48], [0.43, -12.35, 59.74], [2.74, -12.34, 57.93], [1.59, -10.34, 56.11], [0.43, -12.34, 54.37], [2.74, -12.34, 52.46], [1.59, -10.34, 50.87], [0.43, -12.34, 47.62], [2.74, -12.35, 46.04], [1.59, -10.34, 44.13], [0.43, -12.35, 42.39], [2.74, -12.34, 40.57], [1.59, -10.34, 38.76], [0.44, -12.36, 36.99], [2.75, -12.35, 35.1], [1.58, -10.32, 33.54], [0.43, -8.34, 64.96], [2.74, -8.34, 63.35], [1.59, -6.33, 61.48], [0.43, -8.34, 59.74], [2.74, -8.34, 57.93], [1.59, -6.33, 56.11], [0.43, -8.34, 54.37], [2.74, -8.33, 52.46], [1.59, -6.34, 50.87], [0.43, -8.34, 47.62], [2.74, -8.34, 46.04], [1.59, -6.33, 44.13], [0.43, -8.34, 42.39], [2.74, -8.34, 40.57], [1.59, -6.33, 38.76], [0.45, -8.36, 37.0], [2.75, -8.3, 35.11], [1.6, -6.34, 33.53], [3.9, -10.34, 64.96], [-0.73, -14.35, 63.35], [-1.88, -12.34, 61.48], [3.9, -10.34, 59.74], [-0.72, -14.34, 57.93], [-1.88, -12.34, 56.11], [3.9, -10.34, 54.37], [-0.73, -14.34, 52.46], [-1.88, -12.34, 50.87], [3.9, -10.34, 47.62], [-0.73, -14.35, 46.04], [-1.88, -12.34, 44.13], [3.9, -10.34, 42.39], [-0.72, -14.34, 40.57], [-1.88, -12.34, 38.76], [3.92, -10.35, 36.99], [-0.76, -14.29, 35.1], [-1.88, -12.34, 33.5], [-3.04, -10.34, 64.96], [-0.73, -10.34, 63.35], [-1.88, -8.33, 61.48], [-3.04, -10.34, 59.74], [-0.72, -10.34, 57.93], [-1.88, -8.34, 56.11], [-3.04, -10.34, 54.37], [-0.73, -10.34, 52.46], [-1.88, -8.34, 50.87], [-3.04, -10.34, 47.62], [-0.73, -10.34, 46.04], [-1.88, -8.34, 44.13], [-3.04, -10.34, 42.39], [-0.72, -10.34, 40.57], [-1.88, -8.34, 38.76], [-3.03, -10.35, 36.99], [-0.76, -10.33, 35.12], [-1.89, -8.35, 33.55]], "largest_force_eV_per_A": 0.015}, "notes_on_the_results": {"warnings": ["KPrTe₂'s bare levels, and so the dipole, are those of its partly filled plane, and may be far from a real surface's. So may the line-up, where the crystals hardly bond.", "In r²SCAN's narrower gaps the two crystals' bands overlap, so charge that passes between them may make the offsets too small."]}, "run_times": ["structure search with the learned potential PET-MAD and D3 (216 atoms): 276 s on 16 vCPUs (Intel Xeon).", "r²SCAN+rVV10 potentials and edges of a bulk crystal in our DFT code, 2 runs (4 to 9 atoms): 7 to 10 s each on 16 vCPUs (Intel Xeon).", "HSE06 band edges of a bulk crystal in our DFT code (4 atoms): 36 s on 16 vCPUs (AMD EPYC).", "HSE06 band edges of a bulk crystal in our DFT code (9 atoms): 16 s on 16 vCPUs (Intel Xeon).", "r²SCAN+rVV10 relaxation of a slab in our DFT code (216 atoms): 1,097 s on 60 vCPUs (Intel Xeon).", "r²SCAN+rVV10 single point of a slab in our DFT code (216 atoms): 1,212 s on 60 vCPUs (Intel Xeon).", "r²SCAN+rVV10 relaxation of a slab in our DFT code, 2 runs (72 to 144 atoms): 101 to 593 s each on 16 vCPUs (AMD EPYC, Intel Xeon).", "r²SCAN+rVV10 single point of a slab in our DFT code, 2 runs (72 to 144 atoms): 60 to 489 s each on 16 vCPUs (AMD EPYC, Intel Xeon).", "r²SCAN+rVV10 relaxation of a slab in our DFT code, with no result as it stopped with an error, 2 runs: 1,288 to 1,568 s each on 16 vCPUs (Intel Xeon)."]}